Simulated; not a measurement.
{"series": "Ordered monolayers: R–COOH → RCOO* + H*; bare RuO₂(110); 3.40 molecules per nm²", "what_changes": "the tail", "about": "These values are gathered from the members' own records, and the series may have further members that aren't given here. A pair of members is compared in the methods that have both. The methods disagree on it if two put it in opposite orders, each by more than any stated margin, and it's otherwise too close to tell if one is within that margin. Signs are counted likewise. A percentage is null where the mean size is within the margin. Agreement between methods doesn't show that they're right.", "quantities": [{"quantity": "the energy of the equation, per molecule, in eV", "methods_and_checks": ["Plane-wave PAW DFT in VASP 6.6.1, at 0 K with no vibrations. rev-vdW-DF2 relaxed the structures, and r²SCAN+rVV10, optB88-vdW and BEEF-vdW are single points on those. These calculations missed our marks against measured monolayers, as their changes of work function are off by 69 to 87%, mostly too negative, and their energies are unchecked. A second, harder search of 55 random layers found a packing over 0.1 eV lower for 3 of them, by up to 0.3 eV (16%). It moved their changes of work function, which depend strongly on the packing, by about 0.14 eV (12%) on average, and by up to 1.6 eV."], "members": [{"member": "R = butyl", "note": "A run with spin in rev-vdW-DF2, on the relaxations' k-points, kept 1.8 μB a cell, which the values leave out.", "rev-vdW-DF2": -2.63, "r²SCAN+rVV10": -2.83, "optB88-vdW": -2.88, "BEEF-vdW": -2.1}, {"member": "R = phenyl", "note": "A run with spin in rev-vdW-DF2, on the relaxations' k-points, kept 1.9 μB a cell, which the values leave out.", "rev-vdW-DF2": -2.57, "r²SCAN+rVV10": -2.79, "optB88-vdW": -2.79, "BEEF-vdW": -2.12}, {"member": "R = octyl", "note": "A run with spin in rev-vdW-DF2, on the relaxations' k-points, kept 1.8 μB a cell, which the values leave out.", "rev-vdW-DF2": -2.92, "r²SCAN+rVV10": -3.11, "optB88-vdW": -3.29, "BEEF-vdW": -2.42}, {"member": "R = 1H,1H,2H,2H-perfluorodecyl", "note": "A run with spin in rev-vdW-DF2, on the relaxations' k-points, kept 0.9 μB a cell, which the values leave out.", "rev-vdW-DF2": -2.86, "r²SCAN+rVV10": -3.21, "optB88-vdW": -3.41, "BEEF-vdW": -2.59}, {"member": "R = dodecyl", "note": "A run with spin in rev-vdW-DF2, on the relaxations' k-points, kept 1.8 μB a cell, which the values leave out.", "rev-vdW-DF2": -3.27, "r²SCAN+rVV10": -3.46, "optB88-vdW": -3.77, "BEEF-vdW": -2.71}, {"member": "R = octadecyl", "note": "A run with spin in rev-vdW-DF2, on the relaxations' k-points, kept 1.9 μB a cell, which the values leave out.", "rev-vdW-DF2": -3.79, "r²SCAN+rVV10": -3.99, "optB88-vdW": -4.51, "BEEF-vdW": -3.12}], "agreement": {"margin": 0.1, "all methods": {"on_each_member's_sign": {"agree": 6, "disagree": 0}, "on_each_pair's_order": {"agree": 13, "disagree": 0, "too_close_to_tell": 2}}, "r²SCAN+rVV10 against rev-vdW-DF2": {"on_each_member's_sign": {"agree": 6, "disagree": 0}, "on_each_pair's_order": {"agree": 13, "disagree": 0, "too_close_to_tell": 2}, "mean_difference": -0.225, "mean_absolute_difference_as_percent_of_the_mean_size": 7.5, "mean_absolute_difference_in_changes_between_members_as_percent_of_their_mean_size": 11.0}, "optB88-vdW against rev-vdW-DF2": {"on_each_member's_sign": {"agree": 6, "disagree": 0}, "on_each_pair's_order": {"agree": 13, "disagree": 0, "too_close_to_tell": 2}, "mean_difference": -0.435, "mean_absolute_difference_as_percent_of_the_mean_size": 14.5, "mean_absolute_difference_in_changes_between_members_as_percent_of_their_mean_size": 43.7}, "BEEF-vdW against rev-vdW-DF2": {"on_each_member's_sign": {"agree": 6, "disagree": 0}, "on_each_pair's_order": {"agree": 13, "disagree": 0, "too_close_to_tell": 2}, "mean_difference": 0.497, "mean_absolute_difference_as_percent_of_the_mean_size": 16.5, "mean_absolute_difference_in_changes_between_members_as_percent_of_their_mean_size": 29.2}}}, {"quantity": "the change of work function, in eV", "methods_and_checks": ["Plane-wave PAW DFT in VASP 6.6.1, at 0 K with no vibrations. rev-vdW-DF2 relaxed the structures, and r²SCAN+rVV10, optB88-vdW and BEEF-vdW are single points on those. These calculations missed our marks against measured monolayers, as their changes of work function are off by 69 to 87%, mostly too negative, and their energies are unchecked. A second, harder search of 55 random layers found a packing over 0.1 eV lower for 3 of them, by up to 0.3 eV (16%). It moved their changes of work function, which depend strongly on the packing, by about 0.14 eV (12%) on average, and by up to 1.6 eV."], "members": [{"member": "R = butyl", "note": "A run with spin in rev-vdW-DF2, on the relaxations' k-points, kept 1.8 μB a cell, which the values leave out.", "rev-vdW-DF2": -0.78, "r²SCAN+rVV10": -0.67, "optB88-vdW": -0.75, "BEEF-vdW": -0.66}, {"member": "R = phenyl", "note": "A run with spin in rev-vdW-DF2, on the relaxations' k-points, kept 1.9 μB a cell, which the values leave out.", "rev-vdW-DF2": -1.1, "r²SCAN+rVV10": -1.01, "optB88-vdW": -1.09, "BEEF-vdW": -0.98}, {"member": "R = octyl", "note": "A run with spin in rev-vdW-DF2, on the relaxations' k-points, kept 1.8 μB a cell, which the values leave out.", "rev-vdW-DF2": -0.85, "r²SCAN+rVV10": -0.75, "optB88-vdW": -0.83, "BEEF-vdW": -0.73}, {"member": "R = 1H,1H,2H,2H-perfluorodecyl", "note": "A run with spin in rev-vdW-DF2, on the relaxations' k-points, kept 0.9 μB a cell, which the values leave out.", "rev-vdW-DF2": 0.79, "r²SCAN+rVV10": 0.91, "optB88-vdW": 0.83, "BEEF-vdW": 0.93}, {"member": "R = dodecyl", "note": "A run with spin in rev-vdW-DF2, on the relaxations' k-points, kept 1.8 μB a cell, which the values leave out.", "rev-vdW-DF2": -0.87, "r²SCAN+rVV10": -0.76, "optB88-vdW": -0.84, "BEEF-vdW": -0.74}, {"member": "R = octadecyl", "note": "A run with spin in rev-vdW-DF2, on the relaxations' k-points, kept 1.9 μB a cell, which the values leave out.", "rev-vdW-DF2": -0.87, "r²SCAN+rVV10": -0.77, "optB88-vdW": -0.84, "BEEF-vdW": -0.74}], "agreement": {"margin": 0.3, "all methods": {"on_each_member's_sign": {"agree": 6, "disagree": 0}, "on_each_pair's_order": {"agree": 6, "disagree": 0, "too_close_to_tell": 9}}, "r²SCAN+rVV10 against rev-vdW-DF2": {"on_each_member's_sign": {"agree": 6, "disagree": 0}, "on_each_pair's_order": {"agree": 6, "disagree": 0, "too_close_to_tell": 9}, "mean_difference": 0.105, "mean_absolute_difference_as_percent_of_the_mean_size": 12.0, "mean_absolute_difference_in_changes_between_members_as_percent_of_their_mean_size": 2.0}, "optB88-vdW against rev-vdW-DF2": {"on_each_member's_sign": {"agree": 6, "disagree": 0}, "on_each_pair's_order": {"agree": 6, "disagree": 0, "too_close_to_tell": 9}, "mean_difference": 0.0267, "mean_absolute_difference_as_percent_of_the_mean_size": 3.0, "mean_absolute_difference_in_changes_between_members_as_percent_of_their_mean_size": 1.8}, "BEEF-vdW against rev-vdW-DF2": {"on_each_member's_sign": {"agree": 6, "disagree": 0}, "on_each_pair's_order": {"agree": 6, "disagree": 0, "too_close_to_tell": 9}, "mean_difference": 0.127, "mean_absolute_difference_as_percent_of_the_mean_size": 14.4, "mean_absolute_difference_in_changes_between_members_as_percent_of_their_mean_size": 1.4}}}]}